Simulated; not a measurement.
{"formula": "Sr3ScP3", "space_group": "Pnma", "property": "infrared spectrum", "method": {"name": "r²SCAN+rVV10, from the harmonic vibrations at Γ and the Born charges, with the response to a field in r²SCAN", "program": "dft", "known_error": "In our tests of r²SCAN on 200 measured infrared and Raman lines of 41 crystals, half of the frequencies were within 1.6% and nine in ten within 7%, soft ones worst, but no intensity was compared with a measurement."}, "notes": ["By symmetry, the optical modes are 14Ag + 7B1g + 14B2g + 7B3g, seen in Raman spectra alone; 13B1u + 6B2u + 13B3u, seen in infrared spectra alone; and 7Au, seen in neither.", "Only a few kinds of bond are examined in naming a mode's motion, so it may also stretch others.", "The lines are at their harmonic, transverse frequencies. Stability away from Γ wasn't calculated. Intensities are areas, averaged over directions and for a mole of the formula as it's written. A relative one has the largest as 100, and is null where symmetry forbids the line. Brackets give the direction of the field that is absorbed. Only the main shares of the kinetic energy are given.", "The remaining notes are on the crystal's structure and ground state.", "The gap in r²SCAN+rVV10 is typically 20 to 30% too narrow, by our tests."], "values": {"infrared_active_lines": 32, "strongest_line_cm-1": 315, "its_intensity_km_per_mol": 665, "total_intensity_km_per_mol": 3725, "highest_polar_longitudinal_frequency_cm-1": 365, "lines": [{"frequency_cm-1": 51, "symmetry": "Ag", "relative_intensity": null, "raman_active": true, "kinetic_energy": "Sr 71%, P 19%"}, {"frequency_cm-1": 52, "symmetry": "Au", "relative_intensity": null, "raman_active": false, "kinetic_energy": "Sr 75%, P 16%"}, {"frequency_cm-1": 57, "symmetry": "B3u (∥ a)", "relative_intensity": 2, "raman_active": false, "kinetic_energy": "Sr 86%"}, {"frequency_cm-1": 59, "symmetry": "B3g", "relative_intensity": null, "raman_active": true, "kinetic_energy": "Sr 75%, P 17%"}, {"frequency_cm-1": 61, "symmetry": "B1u (∥ c)", "relative_intensity": 0, "raman_active": false, "kinetic_energy": "Sr 91%"}, {"frequency_cm-1": 62, "symmetry": "B1g", "relative_intensity": null, "raman_active": true, "kinetic_energy": "Sr 68%, P 21%"}, {"frequency_cm-1": 67, "symmetry": "B2g", "relative_intensity": null, "raman_active": true, "kinetic_energy": "Sr 80%, P 18%"}, {"frequency_cm-1": 75, "symmetry": "Au", "relative_intensity": null, "raman_active": false, "kinetic_energy": "Sr 86%"}, {"frequency_cm-1": 75, "symmetry": "B3u (∥ a)", "relative_intensity": 0, "raman_active": false, "kinetic_energy": "Sr 61%, P 25%"}, {"frequency_cm-1": 77, "symmetry": "Ag", "relative_intensity": null, "raman_active": true, "kinetic_energy": "Sr 83%"}, {"frequency_cm-1": 77, "symmetry": "B1u (∥ c)", "relative_intensity": 2, "raman_active": false, "kinetic_energy": "Sr 77%, P 15%"}, {"frequency_cm-1": 80, "symmetry": "B2u (∥ b)", "relative_intensity": 0, "raman_active": false, "kinetic_energy": "Sr 96%"}, {"frequency_cm-1": 88, "symmetry": "B3g", "relative_intensity": null, "raman_active": true, "kinetic_energy": "Sr 93%"}, {"frequency_cm-1": 88, "symmetry": "B1g", "relative_intensity": null, "raman_active": true, "kinetic_energy": "Sr 94%"}, {"frequency_cm-1": 95, "symmetry": "B2g", "relative_intensity": null, "raman_active": true, "kinetic_energy": "Sr 74%, P 18%"}, {"frequency_cm-1": 98, "symmetry": "Ag", "relative_intensity": null, "raman_active": true, "kinetic_energy": "Sr 81%"}, {"frequency_cm-1": 98, "symmetry": "B2g", "relative_intensity": null, "raman_active": true, "kinetic_energy": "Sr 84%"}, {"frequency_cm-1": 100, "symmetry": "B3u (∥ a)", "relative_intensity": 3, "raman_active": false, "kinetic_energy": "Sr 79%, P 19%"}, {"frequency_cm-1": 100, "symmetry": "B1u (∥ c)", "relative_intensity": 4, "raman_active": false, "kinetic_energy": "Sr 73%, P 23%"}, {"frequency_cm-1": 100, "symmetry": "Au", "relative_intensity": null, "raman_active": false, "kinetic_energy": "Sr 93%"}, {"frequency_cm-1": 101, "symmetry": "B1g", "relative_intensity": null, "raman_active": true, "kinetic_energy": "Sr 95%"}, {"frequency_cm-1": 107, "symmetry": "B2u (∥ b)", "relative_intensity": 2, "raman_active": false, "kinetic_energy": "Sr 95%"}, {"frequency_cm-1": 108, "symmetry": "B3g", "relative_intensity": null, "raman_active": true, "kinetic_energy": "Sr 93%"}, {"frequency_cm-1": 110, "symmetry": "B3u (∥ a)", "relative_intensity": 5, "raman_active": false, "kinetic_energy": "Sr 87%"}, {"frequency_cm-1": 112, "symmetry": "Ag", "relative_intensity": null, "raman_active": true, "kinetic_energy": "Sr 75%, P 18%"}, {"frequency_cm-1": 115, "symmetry": "Ag", "relative_intensity": null, "raman_active": true, "kinetic_energy": "Sr 79%"}, {"frequency_cm-1": 116, "symmetry": "B2g", "relative_intensity": null, "raman_active": true, "kinetic_energy": "Sr 88%"}, {"frequency_cm-1": 121, "symmetry": "B1u (∥ c)", "relative_intensity": 0, "raman_active": false, "kinetic_energy": "Sr 71%, Sc 20%"}, {"frequency_cm-1": 125, "symmetry": "B2g", "relative_intensity": null, "raman_active": true, "kinetic_energy": "Sr 71%, P 18%"}, {"frequency_cm-1": 130, "symmetry": "B2g", "relative_intensity": null, "raman_active": true, "kinetic_energy": "Sr 92%"}, {"frequency_cm-1": 135, "symmetry": "B1u (∥ c)", "relative_intensity": 14, "raman_active": false, "kinetic_energy": "Sr 54%, P 33%"}, {"frequency_cm-1": 139, "symmetry": "Ag", "relative_intensity": null, "raman_active": true, "kinetic_energy": "Sr 46%, P 28%, Sc 26%"}, {"frequency_cm-1": 140, "symmetry": "B3u (∥ a)", "relative_intensity": 7, "raman_active": false, "kinetic_energy": "Sr 82%"}, {"frequency_cm-1": 142, "symmetry": "B3g", "relative_intensity": null, "raman_active": true, "kinetic_energy": "Sc 40%, P 40%, Sr 20%"}, {"frequency_cm-1": 144, "symmetry": "B1g", "relative_intensity": null, "raman_active": true, "kinetic_energy": "P 39%, Sc 38%, Sr 23%"}, {"frequency_cm-1": 144, "symmetry": "B2u (∥ b)", "relative_intensity": 20, "raman_active": false, "kinetic_energy": "P 38%, Sc 37%, Sr 25%"}, {"frequency_cm-1": 145, "symmetry": "Au", "relative_intensity": null, "raman_active": false, "kinetic_energy": "Sc 37%, P 37%, Sr 26%"}, {"frequency_cm-1": 150, "symmetry": "B2g", "relative_intensity": null, "raman_active": true, "kinetic_energy": "P 47%, Sr 31%, Sc 22%"}, {"frequency_cm-1": 151, "symmetry": "Ag", "relative_intensity": null, "raman_active": true, "kinetic_energy": "Sr 87%"}, {"frequency_cm-1": 152, "symmetry": "B1u (∥ c)", "relative_intensity": 10, "raman_active": false, "kinetic_energy": "Sr 60%, P 23%, Sc 18%"}, {"frequency_cm-1": 153, "symmetry": "B3u (∥ a)", "relative_intensity": 7, "raman_active": false, "kinetic_energy": "Sr 49%, P 41%"}, {"frequency_cm-1": 153, "symmetry": "B2g", "relative_intensity": null, "raman_active": true, "kinetic_energy": "Sr 36%, Sc 36%, P 28%"}, {"frequency_cm-1": 163, "symmetry": "B1u (∥ c)", "relative_intensity": 35, "raman_active": false, "kinetic_energy": "Sr 68%, P 25%"}, {"frequency_cm-1": 165, "symmetry": "B3u (∥ a)", "relative_intensity": 10, "raman_active": false, "kinetic_energy": "Sr 36%, Sc 35%, P 29%"}, {"frequency_cm-1": 165, "symmetry": "Ag", "relative_intensity": null, "raman_active": true, "kinetic_energy": "Sr 42%, P 35%, Sc 23%"}, {"frequency_cm-1": 190, "symmetry": "Ag", "relative_intensity": null, "raman_active": true, "kinetic_energy": "P 74%, Sr 21%"}, {"frequency_cm-1": 195, "symmetry": "B2g", "relative_intensity": null, "raman_active": true, "kinetic_energy": "P 70%, Sr 17%"}, {"frequency_cm-1": 196, "symmetry": "B3u (∥ a)", "relative_intensity": 16, "raman_active": false, "kinetic_energy": "P 69%, Sr 26%"}, {"frequency_cm-1": 201, "symmetry": "B1u (∥ c)", "relative_intensity": 14, "raman_active": false, "kinetic_energy": "P 85%"}, {"frequency_cm-1": 203, "symmetry": "Au", "relative_intensity": null, "raman_active": false, "kinetic_energy": "P 92%"}, {"frequency_cm-1": 204, "symmetry": "B1g", "relative_intensity": null, "raman_active": true, "kinetic_energy": "P 94%"}, {"frequency_cm-1": 205, "symmetry": "B3g", "relative_intensity": null, "raman_active": true, "kinetic_energy": "P 92%"}, {"frequency_cm-1": 205, "symmetry": "B1u (∥ c)", "relative_intensity": 7, "raman_active": false, "kinetic_energy": "P 75%, Sc 16%"}, {"frequency_cm-1": 205, "symmetry": "B2u (∥ b)", "relative_intensity": 29, "raman_active": false, "kinetic_energy": "P 95%"}, {"frequency_cm-1": 208, "symmetry": "B2g", "relative_intensity": null, "raman_active": true, "kinetic_energy": "P 93%"}, {"frequency_cm-1": 216, "symmetry": "B2u (∥ b)", "relative_intensity": 46, "raman_active": false, "kinetic_energy": "P 87%"}, {"frequency_cm-1": 217, "symmetry": "B3g", "relative_intensity": null, "raman_active": true, "kinetic_energy": "P 88%"}, {"frequency_cm-1": 218, "symmetry": "B1g", "relative_intensity": null, "raman_active": true, "kinetic_energy": "P 86%"}, {"frequency_cm-1": 218, "symmetry": "B3u (∥ a)", "relative_intensity": 33, "raman_active": false, "kinetic_energy": "P 83%"}, {"frequency_cm-1": 218, "symmetry": "Au", "relative_intensity": null, "raman_active": false, "kinetic_energy": "P 88%"}, {"frequency_cm-1": 223, "symmetry": "Ag", "relative_intensity": null, "raman_active": true, "kinetic_energy": "P 92%"}, {"frequency_cm-1": 234, "symmetry": "B1u (∥ c)", "relative_intensity": 5, "raman_active": false, "kinetic_energy": "P 83%"}, {"frequency_cm-1": 240, "symmetry": "Ag", "relative_intensity": null, "raman_active": true, "kinetic_energy": "P 93%"}, {"frequency_cm-1": 248, "symmetry": "B2g", "relative_intensity": null, "raman_active": true, "kinetic_energy": "P 82%"}, {"frequency_cm-1": 250, "symmetry": "B3u (∥ a)", "relative_intensity": 10, "raman_active": false, "kinetic_energy": "P 85%"}, {"frequency_cm-1": 272, "symmetry": "Ag", "relative_intensity": null, "raman_active": true, "kinetic_energy": "P 79%, Sc 20%"}, {"frequency_cm-1": 276, "symmetry": "B3u (∥ a)", "relative_intensity": 20, "raman_active": false, "kinetic_energy": "P 74%, Sc 24%"}, {"frequency_cm-1": 285, "symmetry": "Ag", "relative_intensity": null, "raman_active": true, "kinetic_energy": "P 56%, Sc 41%", "motion": "stretches Sc–P"}, {"frequency_cm-1": 290, "symmetry": "B2g", "relative_intensity": null, "raman_active": true, "kinetic_energy": "P 88%"}, {"frequency_cm-1": 296, "symmetry": "B1u (∥ c)", "relative_intensity": 10, "raman_active": false, "kinetic_energy": "P 79%, Sc 16%", "motion": "stretches Sc–P"}, {"frequency_cm-1": 299, "symmetry": "B1u (∥ c)", "relative_intensity": 72, "raman_active": false, "kinetic_energy": "P 64%, Sc 33%", "motion": "stretches Sc–P"}, {"frequency_cm-1": 306, "symmetry": "B3u (∥ a)", "relative_intensity": 53, "raman_active": false, "kinetic_energy": "P 61%, Sc 35%", "motion": "stretches Sc–P"}, {"frequency_cm-1": 315, "symmetry": "Au", "relative_intensity": null, "raman_active": false, "kinetic_energy": "P 52%, Sc 48%", "motion": "stretches Sc–P"}, {"frequency_cm-1": 315, "symmetry": "B2u (∥ b)", "relative_intensity": 100, "raman_active": false, "kinetic_energy": "P 52%, Sc 48%", "motion": "stretches Sc–P"}, {"frequency_cm-1": 317, "symmetry": "B3g", "relative_intensity": null, "raman_active": true, "kinetic_energy": "P 53%, Sc 47%", "motion": "stretches Sc–P"}, {"frequency_cm-1": 317, "symmetry": "B1g", "relative_intensity": null, "raman_active": true, "kinetic_energy": "P 52%, Sc 48%", "motion": "stretches Sc–P"}, {"frequency_cm-1": 329, "symmetry": "B3u (∥ a)", "relative_intensity": 8, "raman_active": false, "kinetic_energy": "P 62%, Sc 34%", "motion": "stretches Sc–P"}, {"frequency_cm-1": 330, "symmetry": "B2g", "relative_intensity": null, "raman_active": true, "kinetic_energy": "P 57%, Sc 40%", "motion": "stretches Sc–P"}, {"frequency_cm-1": 341, "symmetry": "B1u (∥ c)", "relative_intensity": 14, "raman_active": false, "kinetic_energy": "P 54%, Sc 44%", "motion": "stretches Sc–P"}, {"frequency_cm-1": 343, "symmetry": "Ag", "relative_intensity": null, "raman_active": true, "kinetic_energy": "P 59%, Sc 39%", "motion": "stretches Sc–P"}, {"frequency_cm-1": 352, "symmetry": "B2g", "relative_intensity": null, "raman_active": true, "kinetic_energy": "P 61%, Sc 37%", "motion": "stretches Sc–P"}]}, "structure": {"cell": {"a": 12.593, "b": 4.377, "c": 14.047}, "sites": [["Sr", "4c", 0.0743, 0.25, 0.0989], ["Sr", "4c", 0.2697, 0.25, 0.2921], ["Sr", "4c", 0.351, 0.25, 0], ["Sc", "4c", 0.049, 0.25, 0.7036], ["P", "4c", 0.0408, 0.25, 0.3552], ["P", "4c", 0.0969, 0.25, 0.8814], ["P", "4c", 0.2368, 0.25, 0.6314]], "relaxed_in": "r²SCAN+rVV10", "starting_structure": "a guess, made by putting other elements into another crystal's structure, and relaxing or resizing it with learned potentials"}, "ground_state": {"method": "r²SCAN+rVV10", "program": "dft", "energy_above_hull_meV_per_atom": 0, "magnetic_order": "none"}, "notes_on_the_results": {"notes": ["The Born charges, as means over directions and each element's atoms, are 2.30 for Sr, 2.39 for Sc and −3.10 for P. A line's dipole needn't follow from the mean Born charges, since their principal values run from 1.75 to 2.75 for Sr and from −3.99 to −2.41 for P."]}, "run_times": {"this_property": ["r²SCAN+rVV10 finite-difference Γ-point phonons with their ground state (28 atoms, 20 k-points): 5.3 min on 16 vCPUs (Intel Xeon).", "r²SCAN DFPT permittivity and Born charges with their ground state (28 atoms, 20 k-points, further k-points of its own for the field's response): 2.5 min on 16 vCPUs (Intel Xeon).", "Together these used 2.1 vCPU-hours."]}}